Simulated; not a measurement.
{"series": "Thermal ALD on Ti₅Si₃(0001) with SiH3CH3", "what_changes": "the metal's precursor", "about": "These values are gathered from the members' own records, and the series may have further members that aren't given here. A pair of members is compared in the methods that have both. The methods disagree on it if two put it in opposite orders, each by more than any stated margin, and it's otherwise too close to tell if one is within that margin. Signs are counted likewise. A percentage is null where the mean size is within the margin. Agreement between methods doesn't show that they're right.", "quantities": [{"quantity": "the lowest temperature at which the precursor by itself goes on depositing its metal, or a carbide, nitride, oxide or phosphide of it, in K", "methods_and_checks": ["Our own mean-field simulations of thermal ALD on one face of the film, every 25 °C from 50 to 650 °C, with rate constants from plane-wave DFT: rev-vdW-DF2's structures and vibrations, and each functional's single points. Doses are 10 Pa of the precursor for 2 s and 100 Pa of each co-reactant for 10 s. optB88-vdW is close kin to rev-vdW-DF2, and RPBE has no dispersion, which can give a molecule a false barrier to landing. The model has only the film's own surface and buries free carbon only where a quantity says so, so it can miss the decomposition that ends a real window. It assumes that by-products never return, so that an uphill cycle can run, that a dose of Si or B limits itself, and that just one layer of a compound film can react in a cycle, and mixes freely. It also assumes that H and a co-reactant's own species don't crowd the precursor's, though in DFT's layers they do. Many windows rest on that, so a note gives rev-vdW-DF2's value with shared crowding where it differs. Each cycle has its own list of steps, whose choice can change a carbon-bearing precursor's growth hundreds of times, and decide whether there is any. A full layer can jam, since a step's products need their whole size in it, which can give a false lack of growth. Growth can be very sensitive to those sizes: making one residue 7% smaller cut one cycle's a hundredfold, and giving fragments that differ only in H their own sizes, in place of one, moved some onsets by over 200 K, in several functionals alike. Growth counts as the film's where it's near its composition, the precursor doesn't go on depositing with its residues, and no one foreign solid stays favoured, with over one atom a nm² of its foreign elements on the face, through all the doses (in unlimited growth, the precursor's) of the last cycle, or of most of the last ones where they swing. One usually is after some dose, so a real film may be impure. Growth doesn't count as self-limited where a longer dose of the precursor, or of a co-reactant with Al or Zn, was found to raise the deposit steeply, to several layers. All four functionals put every checked deposition from a halide, a carbonyl or RuO4 too far uphill, by about half of its enthalpy's mean size, so a lack of growth, or etching, may be false even where they agree. This model missed our pass mark against published processes (70% of each outcome right, and temperatures within 50 K, better than guessing their median and 75% in order). So did an earlier version, whose cases guided its changes. It ran at its own doses, on flat faces, and is fitted to no case, but wasn't built blind to any. Growth counted, self-limited or not, at any temperature that the paper tried, unless one foreign solid stayed favoured. The figures are rev-vdW-DF2's. Its new cases are too few for a pass. Of 6 processes that grew the metal, it grew it in 3, but all of those are just old cases with one more dose. In 6 that grew an oxide or a nitride, it grew no metal, but nothing else either. For 7 precursors, its temperatures of decomposition were a mean 219 K from the published ones (42% of the absolute temperature; +162 K with its sign), or 120 K (23%; +40 K) if their carbon can become graphite, against 85 K for guessing their median. Many of the published ones are only upper bounds, and one is disputed. On the old cases, which are no test of the changes, it grew the metal in 19 of the 24 that did (RPBE in 4, and rev-vdW-DF2 in 2 if every adsorbate crowds every other), and wrongly in 3 of the 11 that didn't. It was off by 78 K (16%; +58 K) in 18 lowest reported temperatures of growth, against 47 K for guessing, and by 267 K (50%; +255 K) in 8 of decomposition, or 126 K (24%; +37 K) with graphite, against 86 K. Temperatures outside 50 to 650 °C count as those ends, and without graphite 9 of the 15 precursors didn't decompose below 650 °C. Most of the processes that grew the metal burn the ligands of Ru, Rh or Ir, and none confirms the model's growth from a chloride, or of a silicide or an aluminide. The model also missed our pass mark on published processes for Co, Cu, Ni, Pt, W and four nitrides, with no silicide or aluminide among them. They were listed beforehand, but the model was then changed after runs on closely related cycles, and a few weren't calculated. In rev-vdW-DF2 it grew the metal in 13 of 15 that did (7 if every adsorbate crowds every other, and 4 in RPBE), though two of those were only a Cu precursor's own decomposition. The count stayed at 13 until more of nitrogen's steps were added, which made it 14, but that came after these results had been seen, so the gain is no test. It grew the metal in just 2 of 12 more that had been set aside as poorer tests. It grew a conducting nitride in 2 of 10 that did, and only from 450 °C. Of 28 that gave an oxide, another nitride or nothing, it wrongly grew the conductor in 11 (4 with that crowding), and nothing in 14. With O₂ or O₃ as the only co-reactant, all 12 processes of Co, Cu, Ni and W really gave oxides, but it gave the metal in 7. It was off by a mean 122 K (23% of the absolute temperature; +89 K with its sign) in 11 lowest reported temperatures of growth, most of all on the nitrides, against 79 K for guessing their median. In 11 temperatures of decomposition, many only bounds and none on Cu or Ni, it was off by 264 K (51%; +264 K), or 135 K (26%; +84 K) with graphite, against 66 K. Those figures count as 650 °C the 2 that didn't grow below that, and the 7 that didn't decompose (1 with graphite)."], "members": [{"member": "Ti(C6H6)2", "note": "No temperature can be given in rev-vdW-DF2, r²SCAN+rVV10 and optB88-vdW. With shared crowding, 523 K. Any metal from the precursor by itself grows at this compound face's rates, though it would soon cover the face, so such growth may be false. The precursor's carbon has no sink in the model's main runs, so any that stays shuts the face, and limits the growth by assumption. A lack of deposition by the precursor alone, or a window's upper end, is therefore no sign that it's stable. In the other limit, if its carbon can also become graphite with no barrier, which may be too easy, the precursor alone still stops up to 650 °C in rev-vdW-DF2. Other residues, or fragments that don't reach bare C, can still shut the face, so that is no sign of stability either.", "RPBE": 398.0}, {"member": "Ti(CH3)2Cp2", "note": "No temperature can be given in rev-vdW-DF2, r²SCAN+rVV10, optB88-vdW and RPBE. The precursor's carbon has no sink in the model's main runs, so any that stays shuts the face, and limits the growth by assumption. A lack of deposition by the precursor alone, or a window's upper end, is therefore no sign that it's stable. In the other limit, if its carbon can also become graphite with no barrier, which may be too easy, the precursor alone still stops up to 650 °C in rev-vdW-DF2. Other residues, or fragments that don't reach bare C, can still shut the face, so that is no sign of stability either. Near or below the simulated amounts of C*, DFT's layers rebuild the face or react, so their saturation is unsure, and a real face may go on reacting."}, {"member": "Ti(CH3)Cl3", "note": "With shared crowding, 548 K. Any metal from the precursor by itself grows at this compound face's rates, though it would soon cover the face, so such growth may be false. The precursor's carbon has no sink in the model's main runs, so any that stays shuts the face, and limits the growth by assumption. A lack of deposition by the precursor alone, or a window's upper end, is therefore no sign that it's stable. In the other limit, if its carbon can also become graphite with no barrier, which may be too easy, the precursor alone first goes on depositing at 425 °C in rev-vdW-DF2. Only bare C atoms and chains become graphite, so any other fragments can jam the face, and delay that by over 100 K. TiCl3 leaves as fast as its vapour pressure in the model allows at 200 °C in r²SCAN+rVV10. That rate is an upper bound, and the pressure can be several powers of ten off, so any etching, onset or end of growth there is unsure. Near or below the simulated amounts of C*, DFT's layers rebuild the face or react, so their saturation is unsure, and a real face may go on reacting.", "rev-vdW-DF2": 798.0, "r²SCAN+rVV10": 773.0, "optB88-vdW": 648.0, "RPBE": 598.0}, {"member": "Ti(CH3CH(CH3)O)4", "note": "No temperature can be given in rev-vdW-DF2, r²SCAN+rVV10, optB88-vdW and RPBE. The precursor's carbon has no sink in the model's main runs, so any that stays shuts the face, and limits the growth by assumption. A lack of deposition by the precursor alone, or a window's upper end, is therefore no sign that it's stable. In the other limit, if its carbon can also become graphite with no barrier, which may be too easy, the precursor alone still stops up to 650 °C in rev-vdW-DF2. Other residues, or fragments that don't reach bare C, can still shut the face, so that is no sign of stability either. Near or below the simulated amounts of C*, DFT's layers rebuild the face or react, so their saturation is unsure, and a real face may go on reacting."}, {"member": "Ti(N(CH3)2)2Cl2", "note": "With shared crowding, 598 K. Any metal from the precursor by itself grows at this compound face's rates, though it would soon cover the face, so such growth may be false. The precursor's carbon has no sink in the model's main runs, so any that stays shuts the face, and limits the growth by assumption. A lack of deposition by the precursor alone, or a window's upper end, is therefore no sign that it's stable. In the other limit, if its carbon can also become graphite with no barrier, which may be too easy, the precursor alone first goes on depositing at 300 °C in rev-vdW-DF2. Only bare C atoms and chains become graphite, so any other fragments can jam the face, and delay that by over 100 K. Near or below the simulated amounts of C*, DFT's layers rebuild the face or react, so their saturation is unsure, and a real face may go on reacting.", "rev-vdW-DF2": 573.0, "r²SCAN+rVV10": 623.0, "optB88-vdW": 598.0, "RPBE": 673.0}, {"member": "Ti(N(CH3)2)4", "note": "No temperature can be given in rev-vdW-DF2, r²SCAN+rVV10, optB88-vdW and RPBE. The precursor's carbon has no sink in the model's main runs, so any that stays shuts the face, and limits the growth by assumption. A lack of deposition by the precursor alone, or a window's upper end, is therefore no sign that it's stable. In the other limit, if its carbon can also become graphite with no barrier, which may be too easy, the precursor alone still stops up to 650 °C in rev-vdW-DF2. Other residues, or fragments that don't reach bare C, can still shut the face, so that is no sign of stability either. Near or below the simulated amounts of C*, DFT's layers rebuild the face or react, so their saturation is unsure, and a real face may go on reacting."}, {"member": "TiCl4", "note": "None up to 923 K in rev-vdW-DF2, r²SCAN+rVV10, optB88-vdW and RPBE."}, {"member": "TiCpCl3", "note": "No temperature can be given in rev-vdW-DF2, r²SCAN+rVV10, optB88-vdW and RPBE. The precursor's carbon has no sink in the model's main runs, so any that stays shuts the face, and limits the growth by assumption. A lack of deposition by the precursor alone, or a window's upper end, is therefore no sign that it's stable. In the other limit, if its carbon can also become graphite with no barrier, which may be too easy, the precursor alone still stops up to 650 °C in rev-vdW-DF2. Other residues, or fragments that don't reach bare C, can still shut the face, so that is no sign of stability either."}, {"member": "TiF4", "note": "None up to 923 K in rev-vdW-DF2, r²SCAN+rVV10, optB88-vdW and RPBE. TiF3 leaves as fast as its vapour pressure in the model allows at 375 to 400 °C in r²SCAN+rVV10; 325 to 350 °C in optB88-vdW. That rate is an upper bound, and the pressure can be several powers of ten off, so any etching, onset or end of growth there is unsure."}, {"member": "TiI4", "note": "None up to 923 K in rev-vdW-DF2, r²SCAN+rVV10, optB88-vdW and RPBE."}], "agreement": {"margin": 25.0, "all methods but RPBE": {"on_each_member's_sign": {"agree": 2, "disagree": 0}, "on_each_pair's_order": {"agree": 1, "disagree": 0}}, "all methods": {"on_each_member's_sign": {"agree": 2, "disagree": 0}, "on_each_pair's_order": {"agree": 0, "disagree": 1}}, "r²SCAN+rVV10 against rev-vdW-DF2": {"on_each_member's_sign": {"agree": 2, "disagree": 0}, "on_each_pair's_order": {"agree": 1, "disagree": 0}, "mean_difference": 12.5, "mean_absolute_difference_as_percent_of_the_mean_size": 5.5, "mean_absolute_difference_in_changes_between_members_as_percent_of_their_mean_size": 33.3}, "optB88-vdW against rev-vdW-DF2": {"on_each_member's_sign": {"agree": 2, "disagree": 0}, "on_each_pair's_order": {"agree": 1, "disagree": 0}, "mean_difference": -62.5, "mean_absolute_difference_as_percent_of_the_mean_size": 12.8, "mean_absolute_difference_in_changes_between_members_as_percent_of_their_mean_size": 77.8}, "RPBE against rev-vdW-DF2": {"on_each_member's_sign": {"agree": 2, "disagree": 0}, "on_each_pair's_order": {"agree": 0, "disagree": 1}, "mean_difference": -50.0, "mean_absolute_difference_as_percent_of_the_mean_size": 21.9, "mean_absolute_difference_in_changes_between_members_as_percent_of_their_mean_size": 133.3}}}, {"quantity": "the lowest temperature at which one dose of the precursor by itself leaves a C atom a nm² in broken ligands, in K", "methods_and_checks": ["Our own mean-field simulations of thermal ALD on one face of the film, every 25 °C from 50 to 650 °C, with rate constants from plane-wave DFT: rev-vdW-DF2's structures and vibrations, and each functional's single points. Doses are 10 Pa of the precursor for 2 s and 100 Pa of each co-reactant for 10 s. optB88-vdW is close kin to rev-vdW-DF2, and RPBE has no dispersion, which can give a molecule a false barrier to landing. The model has only the film's own surface and buries free carbon only where a quantity says so, so it can miss the decomposition that ends a real window. It assumes that by-products never return, so that an uphill cycle can run, that a dose of Si or B limits itself, and that just one layer of a compound film can react in a cycle, and mixes freely. It also assumes that H and a co-reactant's own species don't crowd the precursor's, though in DFT's layers they do. Many windows rest on that, so a note gives rev-vdW-DF2's value with shared crowding where it differs. Each cycle has its own list of steps, whose choice can change a carbon-bearing precursor's growth hundreds of times, and decide whether there is any. A full layer can jam, since a step's products need their whole size in it, which can give a false lack of growth. Growth can be very sensitive to those sizes: making one residue 7% smaller cut one cycle's a hundredfold, and giving fragments that differ only in H their own sizes, in place of one, moved some onsets by over 200 K, in several functionals alike. Growth counts as the film's where it's near its composition, the precursor doesn't go on depositing with its residues, and no one foreign solid stays favoured, with over one atom a nm² of its foreign elements on the face, through all the doses (in unlimited growth, the precursor's) of the last cycle, or of most of the last ones where they swing. One usually is after some dose, so a real film may be impure. Growth doesn't count as self-limited where a longer dose of the precursor, or of a co-reactant with Al or Zn, was found to raise the deposit steeply, to several layers. All four functionals put every checked deposition from a halide, a carbonyl or RuO4 too far uphill, by about half of its enthalpy's mean size, so a lack of growth, or etching, may be false even where they agree. This model missed our pass mark against published processes (70% of each outcome right, and temperatures within 50 K, better than guessing their median and 75% in order). So did an earlier version, whose cases guided its changes. It ran at its own doses, on flat faces, and is fitted to no case, but wasn't built blind to any. Growth counted, self-limited or not, at any temperature that the paper tried, unless one foreign solid stayed favoured. The figures are rev-vdW-DF2's. Its new cases are too few for a pass. Of 6 processes that grew the metal, it grew it in 3, but all of those are just old cases with one more dose. In 6 that grew an oxide or a nitride, it grew no metal, but nothing else either. For 7 precursors, its temperatures of decomposition were a mean 219 K from the published ones (42% of the absolute temperature; +162 K with its sign), or 120 K (23%; +40 K) if their carbon can become graphite, against 85 K for guessing their median. Many of the published ones are only upper bounds, and one is disputed. On the old cases, which are no test of the changes, it grew the metal in 19 of the 24 that did (RPBE in 4, and rev-vdW-DF2 in 2 if every adsorbate crowds every other), and wrongly in 3 of the 11 that didn't. It was off by 78 K (16%; +58 K) in 18 lowest reported temperatures of growth, against 47 K for guessing, and by 267 K (50%; +255 K) in 8 of decomposition, or 126 K (24%; +37 K) with graphite, against 86 K. Temperatures outside 50 to 650 °C count as those ends, and without graphite 9 of the 15 precursors didn't decompose below 650 °C. Most of the processes that grew the metal burn the ligands of Ru, Rh or Ir, and none confirms the model's growth from a chloride, or of a silicide or an aluminide. The model also missed our pass mark on published processes for Co, Cu, Ni, Pt, W and four nitrides, with no silicide or aluminide among them. They were listed beforehand, but the model was then changed after runs on closely related cycles, and a few weren't calculated. In rev-vdW-DF2 it grew the metal in 13 of 15 that did (7 if every adsorbate crowds every other, and 4 in RPBE), though two of those were only a Cu precursor's own decomposition. The count stayed at 13 until more of nitrogen's steps were added, which made it 14, but that came after these results had been seen, so the gain is no test. It grew the metal in just 2 of 12 more that had been set aside as poorer tests. It grew a conducting nitride in 2 of 10 that did, and only from 450 °C. Of 28 that gave an oxide, another nitride or nothing, it wrongly grew the conductor in 11 (4 with that crowding), and nothing in 14. With O₂ or O₃ as the only co-reactant, all 12 processes of Co, Cu, Ni and W really gave oxides, but it gave the metal in 7. It was off by a mean 122 K (23% of the absolute temperature; +89 K with its sign) in 11 lowest reported temperatures of growth, most of all on the nitrides, against 79 K for guessing their median. In 11 temperatures of decomposition, many only bounds and none on Cu or Ni, it was off by 264 K (51%; +264 K), or 135 K (26%; +84 K) with graphite, against 66 K. Those figures count as 650 °C the 2 that didn't grow below that, and the 7 that didn't decompose (1 with graphite)."], "members": [{"member": "Ti(C6H6)2", "note": "Perhaps lower in rev-vdW-DF2, r²SCAN+rVV10, optB88-vdW and RPBE. Any metal from the precursor by itself grows at this compound face's rates, though it would soon cover the face, so such growth may be false. The precursor's carbon has no sink in the model's main runs, so any that stays shuts the face, and limits the growth by assumption. A lack of deposition by the precursor alone, or a window's upper end, is therefore no sign that it's stable. In the other limit, if its carbon can also become graphite with no barrier, which may be too easy, the precursor alone still stops up to 650 °C in rev-vdW-DF2. Other residues, or fragments that don't reach bare C, can still shut the face, so that is no sign of stability either.", "rev-vdW-DF2": 323.0, "r²SCAN+rVV10": 323.0, "optB88-vdW": 323.0, "RPBE": 323.0}, {"member": "Ti(CH3)2Cp2", "note": "None up to 923 K in RPBE. Perhaps lower in rev-vdW-DF2, r²SCAN+rVV10 and optB88-vdW. With shared crowding, 348 K. The precursor's carbon has no sink in the model's main runs, so any that stays shuts the face, and limits the growth by assumption. A lack of deposition by the precursor alone, or a window's upper end, is therefore no sign that it's stable. In the other limit, if its carbon can also become graphite with no barrier, which may be too easy, the precursor alone still stops up to 650 °C in rev-vdW-DF2. Other residues, or fragments that don't reach bare C, can still shut the face, so that is no sign of stability either. Near or below the simulated amounts of C*, DFT's layers rebuild the face or react, so their saturation is unsure, and a real face may go on reacting.", "rev-vdW-DF2": 323.0, "r²SCAN+rVV10": 323.0, "optB88-vdW": 323.0}, {"member": "Ti(CH3)Cl3", "note": "Perhaps lower in rev-vdW-DF2, r²SCAN+rVV10, optB88-vdW and RPBE. Any metal from the precursor by itself grows at this compound face's rates, though it would soon cover the face, so such growth may be false. The precursor's carbon has no sink in the model's main runs, so any that stays shuts the face, and limits the growth by assumption. A lack of deposition by the precursor alone, or a window's upper end, is therefore no sign that it's stable. In the other limit, if its carbon can also become graphite with no barrier, which may be too easy, the precursor alone first goes on depositing at 425 °C in rev-vdW-DF2. Only bare C atoms and chains become graphite, so any other fragments can jam the face, and delay that by over 100 K. TiCl3 leaves as fast as its vapour pressure in the model allows at 200 °C in r²SCAN+rVV10. That rate is an upper bound, and the pressure can be several powers of ten off, so any etching, onset or end of growth there is unsure. Near or below the simulated amounts of C*, DFT's layers rebuild the face or react, so their saturation is unsure, and a real face may go on reacting.", "rev-vdW-DF2": 323.0, "r²SCAN+rVV10": 323.0, "optB88-vdW": 323.0, "RPBE": 323.0}, {"member": "Ti(CH3CH(CH3)O)4", "note": "None up to 923 K in RPBE. Perhaps lower in rev-vdW-DF2, r²SCAN+rVV10 and optB88-vdW. The precursor's carbon has no sink in the model's main runs, so any that stays shuts the face, and limits the growth by assumption. A lack of deposition by the precursor alone, or a window's upper end, is therefore no sign that it's stable. In the other limit, if its carbon can also become graphite with no barrier, which may be too easy, the precursor alone still stops up to 650 °C in rev-vdW-DF2. Other residues, or fragments that don't reach bare C, can still shut the face, so that is no sign of stability either. Near or below the simulated amounts of C*, DFT's layers rebuild the face or react, so their saturation is unsure, and a real face may go on reacting.", "rev-vdW-DF2": 323.0, "r²SCAN+rVV10": 323.0, "optB88-vdW": 323.0}, {"member": "Ti(N(CH3)2)2Cl2", "note": "Perhaps lower in rev-vdW-DF2, r²SCAN+rVV10, optB88-vdW and RPBE. Any metal from the precursor by itself grows at this compound face's rates, though it would soon cover the face, so such growth may be false. The precursor's carbon has no sink in the model's main runs, so any that stays shuts the face, and limits the growth by assumption. A lack of deposition by the precursor alone, or a window's upper end, is therefore no sign that it's stable. In the other limit, if its carbon can also become graphite with no barrier, which may be too easy, the precursor alone first goes on depositing at 300 °C in rev-vdW-DF2. Only bare C atoms and chains become graphite, so any other fragments can jam the face, and delay that by over 100 K. Near or below the simulated amounts of C*, DFT's layers rebuild the face or react, so their saturation is unsure, and a real face may go on reacting.", "rev-vdW-DF2": 323.0, "r²SCAN+rVV10": 323.0, "optB88-vdW": 323.0, "RPBE": 323.0}, {"member": "Ti(N(CH3)2)4", "note": "None up to 923 K in RPBE. Perhaps lower in rev-vdW-DF2, r²SCAN+rVV10 and optB88-vdW. The precursor's carbon has no sink in the model's main runs, so any that stays shuts the face, and limits the growth by assumption. A lack of deposition by the precursor alone, or a window's upper end, is therefore no sign that it's stable. In the other limit, if its carbon can also become graphite with no barrier, which may be too easy, the precursor alone still stops up to 650 °C in rev-vdW-DF2. Other residues, or fragments that don't reach bare C, can still shut the face, so that is no sign of stability either. Near or below the simulated amounts of C*, DFT's layers rebuild the face or react, so their saturation is unsure, and a real face may go on reacting.", "rev-vdW-DF2": 323.0, "r²SCAN+rVV10": 323.0, "optB88-vdW": 323.0}, {"member": "TiCpCl3", "note": "Perhaps lower in rev-vdW-DF2, r²SCAN+rVV10, optB88-vdW and RPBE. The precursor's carbon has no sink in the model's main runs, so any that stays shuts the face, and limits the growth by assumption. A lack of deposition by the precursor alone, or a window's upper end, is therefore no sign that it's stable. In the other limit, if its carbon can also become graphite with no barrier, which may be too easy, the precursor alone still stops up to 650 °C in rev-vdW-DF2. Other residues, or fragments that don't reach bare C, can still shut the face, so that is no sign of stability either.", "rev-vdW-DF2": 323.0, "r²SCAN+rVV10": 323.0, "optB88-vdW": 323.0, "RPBE": 323.0}], "agreement": {"margin": 25.0, "all methods but RPBE": {"on_each_member's_sign": {"agree": 7, "disagree": 0}, "on_each_pair's_order": {"agree": 0, "disagree": 0, "too_close_to_tell": 21}}, "all methods": {"on_each_member's_sign": {"agree": 7, "disagree": 0}, "on_each_pair's_order": {"agree": 0, "disagree": 0, "too_close_to_tell": 21}}, "r²SCAN+rVV10 against rev-vdW-DF2": {"on_each_member's_sign": {"agree": 7, "disagree": 0}, "on_each_pair's_order": {"agree": 0, "disagree": 0, "too_close_to_tell": 21}, "mean_difference": 0.0, "mean_absolute_difference_as_percent_of_the_mean_size": 0.0, "mean_absolute_difference_in_changes_between_members_as_percent_of_their_mean_size": null}, "optB88-vdW against rev-vdW-DF2": {"on_each_member's_sign": {"agree": 7, "disagree": 0}, "on_each_pair's_order": {"agree": 0, "disagree": 0, "too_close_to_tell": 21}, "mean_difference": 0.0, "mean_absolute_difference_as_percent_of_the_mean_size": 0.0, "mean_absolute_difference_in_changes_between_members_as_percent_of_their_mean_size": null}, "RPBE against rev-vdW-DF2": {"on_each_member's_sign": {"agree": 4, "disagree": 0}, "on_each_pair's_order": {"agree": 0, "disagree": 0, "too_close_to_tell": 6}, "mean_difference": 0.0, "mean_absolute_difference_as_percent_of_the_mean_size": 0.0, "mean_absolute_difference_in_changes_between_members_as_percent_of_their_mean_size": null}}}, {"quantity": "the lowest temperature at which the precursor by itself goes on depositing if its carbon can also become graphite with no barrier, in K", "methods_and_checks": ["Our own mean-field simulations of thermal ALD on one face of the film, every 25 °C from 50 to 650 °C, with rate constants from plane-wave DFT: rev-vdW-DF2's structures and vibrations, and each functional's single points. Doses are 10 Pa of the precursor for 2 s and 100 Pa of each co-reactant for 10 s. optB88-vdW is close kin to rev-vdW-DF2, and RPBE has no dispersion, which can give a molecule a false barrier to landing. The model has only the film's own surface and buries free carbon only where a quantity says so, so it can miss the decomposition that ends a real window. It assumes that by-products never return, so that an uphill cycle can run, that a dose of Si or B limits itself, and that just one layer of a compound film can react in a cycle, and mixes freely. It also assumes that H and a co-reactant's own species don't crowd the precursor's, though in DFT's layers they do. Many windows rest on that, so a note gives rev-vdW-DF2's value with shared crowding where it differs. Each cycle has its own list of steps, whose choice can change a carbon-bearing precursor's growth hundreds of times, and decide whether there is any. A full layer can jam, since a step's products need their whole size in it, which can give a false lack of growth. Growth can be very sensitive to those sizes: making one residue 7% smaller cut one cycle's a hundredfold, and giving fragments that differ only in H their own sizes, in place of one, moved some onsets by over 200 K, in several functionals alike. Growth counts as the film's where it's near its composition, the precursor doesn't go on depositing with its residues, and no one foreign solid stays favoured, with over one atom a nm² of its foreign elements on the face, through all the doses (in unlimited growth, the precursor's) of the last cycle, or of most of the last ones where they swing. One usually is after some dose, so a real film may be impure. Growth doesn't count as self-limited where a longer dose of the precursor, or of a co-reactant with Al or Zn, was found to raise the deposit steeply, to several layers. All four functionals put every checked deposition from a halide, a carbonyl or RuO4 too far uphill, by about half of its enthalpy's mean size, so a lack of growth, or etching, may be false even where they agree. This model missed our pass mark against published processes (70% of each outcome right, and temperatures within 50 K, better than guessing their median and 75% in order). So did an earlier version, whose cases guided its changes. It ran at its own doses, on flat faces, and is fitted to no case, but wasn't built blind to any. Growth counted, self-limited or not, at any temperature that the paper tried, unless one foreign solid stayed favoured. The figures are rev-vdW-DF2's. Its new cases are too few for a pass. Of 6 processes that grew the metal, it grew it in 3, but all of those are just old cases with one more dose. In 6 that grew an oxide or a nitride, it grew no metal, but nothing else either. For 7 precursors, its temperatures of decomposition were a mean 219 K from the published ones (42% of the absolute temperature; +162 K with its sign), or 120 K (23%; +40 K) if their carbon can become graphite, against 85 K for guessing their median. Many of the published ones are only upper bounds, and one is disputed. On the old cases, which are no test of the changes, it grew the metal in 19 of the 24 that did (RPBE in 4, and rev-vdW-DF2 in 2 if every adsorbate crowds every other), and wrongly in 3 of the 11 that didn't. It was off by 78 K (16%; +58 K) in 18 lowest reported temperatures of growth, against 47 K for guessing, and by 267 K (50%; +255 K) in 8 of decomposition, or 126 K (24%; +37 K) with graphite, against 86 K. Temperatures outside 50 to 650 °C count as those ends, and without graphite 9 of the 15 precursors didn't decompose below 650 °C. Most of the processes that grew the metal burn the ligands of Ru, Rh or Ir, and none confirms the model's growth from a chloride, or of a silicide or an aluminide. The model also missed our pass mark on published processes for Co, Cu, Ni, Pt, W and four nitrides, with no silicide or aluminide among them. They were listed beforehand, but the model was then changed after runs on closely related cycles, and a few weren't calculated. In rev-vdW-DF2 it grew the metal in 13 of 15 that did (7 if every adsorbate crowds every other, and 4 in RPBE), though two of those were only a Cu precursor's own decomposition. The count stayed at 13 until more of nitrogen's steps were added, which made it 14, but that came after these results had been seen, so the gain is no test. It grew the metal in just 2 of 12 more that had been set aside as poorer tests. It grew a conducting nitride in 2 of 10 that did, and only from 450 °C. Of 28 that gave an oxide, another nitride or nothing, it wrongly grew the conductor in 11 (4 with that crowding), and nothing in 14. With O₂ or O₃ as the only co-reactant, all 12 processes of Co, Cu, Ni and W really gave oxides, but it gave the metal in 7. It was off by a mean 122 K (23% of the absolute temperature; +89 K with its sign) in 11 lowest reported temperatures of growth, most of all on the nitrides, against 79 K for guessing their median. In 11 temperatures of decomposition, many only bounds and none on Cu or Ni, it was off by 264 K (51%; +264 K), or 135 K (26%; +84 K) with graphite, against 66 K. Those figures count as 650 °C the 2 that didn't grow below that, and the 7 that didn't decompose (1 with graphite)."], "members": [{"member": "Ti(C6H6)2", "note": "No temperature can be given in rev-vdW-DF2, r²SCAN+rVV10 and optB88-vdW. With shared crowding, 523 K. Any metal from the precursor by itself grows at this compound face's rates, though it would soon cover the face, so such growth may be false. The precursor's carbon has no sink in the model's main runs, so any that stays shuts the face, and limits the growth by assumption. A lack of deposition by the precursor alone, or a window's upper end, is therefore no sign that it's stable. In the other limit, if its carbon can also become graphite with no barrier, which may be too easy, the precursor alone still stops up to 650 °C in rev-vdW-DF2. Other residues, or fragments that don't reach bare C, can still shut the face, so that is no sign of stability either.", "RPBE": 398.0}, {"member": "Ti(CH3)2Cp2", "note": "No temperature can be given in rev-vdW-DF2, r²SCAN+rVV10, optB88-vdW and RPBE. The precursor's carbon has no sink in the model's main runs, so any that stays shuts the face, and limits the growth by assumption. A lack of deposition by the precursor alone, or a window's upper end, is therefore no sign that it's stable. In the other limit, if its carbon can also become graphite with no barrier, which may be too easy, the precursor alone still stops up to 650 °C in rev-vdW-DF2. Other residues, or fragments that don't reach bare C, can still shut the face, so that is no sign of stability either. Near or below the simulated amounts of C*, DFT's layers rebuild the face or react, so their saturation is unsure, and a real face may go on reacting."}, {"member": "Ti(CH3)Cl3", "note": "With shared crowding, 548 K. Any metal from the precursor by itself grows at this compound face's rates, though it would soon cover the face, so such growth may be false. The precursor's carbon has no sink in the model's main runs, so any that stays shuts the face, and limits the growth by assumption. A lack of deposition by the precursor alone, or a window's upper end, is therefore no sign that it's stable. In the other limit, if its carbon can also become graphite with no barrier, which may be too easy, the precursor alone first goes on depositing at 425 °C in rev-vdW-DF2. Only bare C atoms and chains become graphite, so any other fragments can jam the face, and delay that by over 100 K. TiCl3 leaves as fast as its vapour pressure in the model allows at 200 °C in r²SCAN+rVV10. That rate is an upper bound, and the pressure can be several powers of ten off, so any etching, onset or end of growth there is unsure. Near or below the simulated amounts of C*, DFT's layers rebuild the face or react, so their saturation is unsure, and a real face may go on reacting.", "rev-vdW-DF2": 698.0, "r²SCAN+rVV10": 723.0, "optB88-vdW": 648.0, "RPBE": 598.0}, {"member": "Ti(CH3CH(CH3)O)4", "note": "No temperature can be given in rev-vdW-DF2, r²SCAN+rVV10, optB88-vdW and RPBE. The precursor's carbon has no sink in the model's main runs, so any that stays shuts the face, and limits the growth by assumption. A lack of deposition by the precursor alone, or a window's upper end, is therefore no sign that it's stable. In the other limit, if its carbon can also become graphite with no barrier, which may be too easy, the precursor alone still stops up to 650 °C in rev-vdW-DF2. Other residues, or fragments that don't reach bare C, can still shut the face, so that is no sign of stability either. Near or below the simulated amounts of C*, DFT's layers rebuild the face or react, so their saturation is unsure, and a real face may go on reacting."}, {"member": "Ti(N(CH3)2)2Cl2", "note": "With shared crowding, 598 K. Any metal from the precursor by itself grows at this compound face's rates, though it would soon cover the face, so such growth may be false. The precursor's carbon has no sink in the model's main runs, so any that stays shuts the face, and limits the growth by assumption. A lack of deposition by the precursor alone, or a window's upper end, is therefore no sign that it's stable. In the other limit, if its carbon can also become graphite with no barrier, which may be too easy, the precursor alone first goes on depositing at 300 °C in rev-vdW-DF2. Only bare C atoms and chains become graphite, so any other fragments can jam the face, and delay that by over 100 K. Near or below the simulated amounts of C*, DFT's layers rebuild the face or react, so their saturation is unsure, and a real face may go on reacting.", "rev-vdW-DF2": 573.0, "r²SCAN+rVV10": 623.0, "optB88-vdW": 598.0, "RPBE": 673.0}, {"member": "Ti(N(CH3)2)4", "note": "No temperature can be given in rev-vdW-DF2, r²SCAN+rVV10, optB88-vdW and RPBE. The precursor's carbon has no sink in the model's main runs, so any that stays shuts the face, and limits the growth by assumption. A lack of deposition by the precursor alone, or a window's upper end, is therefore no sign that it's stable. In the other limit, if its carbon can also become graphite with no barrier, which may be too easy, the precursor alone still stops up to 650 °C in rev-vdW-DF2. Other residues, or fragments that don't reach bare C, can still shut the face, so that is no sign of stability either. Near or below the simulated amounts of C*, DFT's layers rebuild the face or react, so their saturation is unsure, and a real face may go on reacting."}, {"member": "TiCpCl3", "note": "No temperature can be given in rev-vdW-DF2, r²SCAN+rVV10, optB88-vdW and RPBE. The precursor's carbon has no sink in the model's main runs, so any that stays shuts the face, and limits the growth by assumption. A lack of deposition by the precursor alone, or a window's upper end, is therefore no sign that it's stable. In the other limit, if its carbon can also become graphite with no barrier, which may be too easy, the precursor alone still stops up to 650 °C in rev-vdW-DF2. Other residues, or fragments that don't reach bare C, can still shut the face, so that is no sign of stability either."}], "agreement": {"margin": 25.0, "all methods but RPBE": {"on_each_member's_sign": {"agree": 2, "disagree": 0}, "on_each_pair's_order": {"agree": 1, "disagree": 0}}, "all methods": {"on_each_member's_sign": {"agree": 2, "disagree": 0}, "on_each_pair's_order": {"agree": 0, "disagree": 1}}, "r²SCAN+rVV10 against rev-vdW-DF2": {"on_each_member's_sign": {"agree": 2, "disagree": 0}, "on_each_pair's_order": {"agree": 1, "disagree": 0}, "mean_difference": 37.5, "mean_absolute_difference_as_percent_of_the_mean_size": 5.9, "mean_absolute_difference_in_changes_between_members_as_percent_of_their_mean_size": 20.0}, "optB88-vdW against rev-vdW-DF2": {"on_each_member's_sign": {"agree": 2, "disagree": 0}, "on_each_pair's_order": {"agree": 1, "disagree": 0}, "mean_difference": -12.5, "mean_absolute_difference_as_percent_of_the_mean_size": 5.9, "mean_absolute_difference_in_changes_between_members_as_percent_of_their_mean_size": 60.0}, "RPBE against rev-vdW-DF2": {"on_each_member's_sign": {"agree": 2, "disagree": 0}, "on_each_pair's_order": {"agree": 0, "disagree": 1}, "mean_difference": 0.0, "mean_absolute_difference_as_percent_of_the_mean_size": 15.7, "mean_absolute_difference_in_changes_between_members_as_percent_of_their_mean_size": 160.0}}}, {"quantity": "the width of the film's window of self-limited growth up to 400 °C, in K (25 for each temperature in it)", "methods_and_checks": ["Our own mean-field simulations of thermal ALD on one face of the film, every 25 °C from 50 to 650 °C, with rate constants from plane-wave DFT: rev-vdW-DF2's structures and vibrations, and each functional's single points. Doses are 10 Pa of the precursor for 2 s and 100 Pa of each co-reactant for 10 s. optB88-vdW is close kin to rev-vdW-DF2, and RPBE has no dispersion, which can give a molecule a false barrier to landing. The model has only the film's own surface and buries free carbon only where a quantity says so, so it can miss the decomposition that ends a real window. It assumes that by-products never return, so that an uphill cycle can run, that a dose of Si or B limits itself, and that just one layer of a compound film can react in a cycle, and mixes freely. It also assumes that H and a co-reactant's own species don't crowd the precursor's, though in DFT's layers they do. Many windows rest on that, so a note gives rev-vdW-DF2's value with shared crowding where it differs. Each cycle has its own list of steps, whose choice can change a carbon-bearing precursor's growth hundreds of times, and decide whether there is any. A full layer can jam, since a step's products need their whole size in it, which can give a false lack of growth. Growth can be very sensitive to those sizes: making one residue 7% smaller cut one cycle's a hundredfold, and giving fragments that differ only in H their own sizes, in place of one, moved some onsets by over 200 K, in several functionals alike. Growth counts as the film's where it's near its composition, the precursor doesn't go on depositing with its residues, and no one foreign solid stays favoured, with over one atom a nm² of its foreign elements on the face, through all the doses (in unlimited growth, the precursor's) of the last cycle, or of most of the last ones where they swing. One usually is after some dose, so a real film may be impure. Growth doesn't count as self-limited where a longer dose of the precursor, or of a co-reactant with Al or Zn, was found to raise the deposit steeply, to several layers. All four functionals put every checked deposition from a halide, a carbonyl or RuO4 too far uphill, by about half of its enthalpy's mean size, so a lack of growth, or etching, may be false even where they agree. This model missed our pass mark against published processes (70% of each outcome right, and temperatures within 50 K, better than guessing their median and 75% in order). So did an earlier version, whose cases guided its changes. It ran at its own doses, on flat faces, and is fitted to no case, but wasn't built blind to any. Growth counted, self-limited or not, at any temperature that the paper tried, unless one foreign solid stayed favoured. The figures are rev-vdW-DF2's. Its new cases are too few for a pass. Of 6 processes that grew the metal, it grew it in 3, but all of those are just old cases with one more dose. In 6 that grew an oxide or a nitride, it grew no metal, but nothing else either. For 7 precursors, its temperatures of decomposition were a mean 219 K from the published ones (42% of the absolute temperature; +162 K with its sign), or 120 K (23%; +40 K) if their carbon can become graphite, against 85 K for guessing their median. Many of the published ones are only upper bounds, and one is disputed. On the old cases, which are no test of the changes, it grew the metal in 19 of the 24 that did (RPBE in 4, and rev-vdW-DF2 in 2 if every adsorbate crowds every other), and wrongly in 3 of the 11 that didn't. It was off by 78 K (16%; +58 K) in 18 lowest reported temperatures of growth, against 47 K for guessing, and by 267 K (50%; +255 K) in 8 of decomposition, or 126 K (24%; +37 K) with graphite, against 86 K. Temperatures outside 50 to 650 °C count as those ends, and without graphite 9 of the 15 precursors didn't decompose below 650 °C. Most of the processes that grew the metal burn the ligands of Ru, Rh or Ir, and none confirms the model's growth from a chloride, or of a silicide or an aluminide. The model also missed our pass mark on published processes for Co, Cu, Ni, Pt, W and four nitrides, with no silicide or aluminide among them. They were listed beforehand, but the model was then changed after runs on closely related cycles, and a few weren't calculated. In rev-vdW-DF2 it grew the metal in 13 of 15 that did (7 if every adsorbate crowds every other, and 4 in RPBE), though two of those were only a Cu precursor's own decomposition. The count stayed at 13 until more of nitrogen's steps were added, which made it 14, but that came after these results had been seen, so the gain is no test. It grew the metal in just 2 of 12 more that had been set aside as poorer tests. It grew a conducting nitride in 2 of 10 that did, and only from 450 °C. Of 28 that gave an oxide, another nitride or nothing, it wrongly grew the conductor in 11 (4 with that crowding), and nothing in 14. With O₂ or O₃ as the only co-reactant, all 12 processes of Co, Cu, Ni and W really gave oxides, but it gave the metal in 7. It was off by a mean 122 K (23% of the absolute temperature; +89 K with its sign) in 11 lowest reported temperatures of growth, most of all on the nitrides, against 79 K for guessing their median. In 11 temperatures of decomposition, many only bounds and none on Cu or Ni, it was off by 264 K (51%; +264 K), or 135 K (26%; +84 K) with graphite, against 66 K. Those figures count as 650 °C the 2 that didn't grow below that, and the 7 that didn't decompose (1 with graphite)."], "members": [{"member": "Ti(C6H6)2", "note": "Any metal from the precursor by itself grows at this compound face's rates, though it would soon cover the face, so such growth may be false. The precursor's carbon has no sink in the model's main runs, so any that stays shuts the face, and limits the growth by assumption. A lack of deposition by the precursor alone, or a window's upper end, is therefore no sign that it's stable. In the other limit, if its carbon can also become graphite with no barrier, which may be too easy, the precursor alone still stops up to 650 °C in rev-vdW-DF2. Other residues, or fragments that don't reach bare C, can still shut the face, so that is no sign of stability either. ", "rev-vdW-DF2": 0.0, "r²SCAN+rVV10": 0.0, "optB88-vdW": 0.0, "RPBE": 0.0}, {"member": "Ti(CH3)2Cp2", "note": "The precursor's carbon has no sink in the model's main runs, so any that stays shuts the face, and limits the growth by assumption. A lack of deposition by the precursor alone, or a window's upper end, is therefore no sign that it's stable. In the other limit, if its carbon can also become graphite with no barrier, which may be too easy, the precursor alone still stops up to 650 °C in rev-vdW-DF2. Other residues, or fragments that don't reach bare C, can still shut the face, so that is no sign of stability either. Near or below the simulated amounts of C*, DFT's layers rebuild the face or react, so their saturation is unsure, and a real face may go on reacting.", "rev-vdW-DF2": 0.0, "r²SCAN+rVV10": 0.0, "optB88-vdW": 0.0, "RPBE": 0.0}, {"member": "Ti(CH3)Cl3", "note": "Any metal from the precursor by itself grows at this compound face's rates, though it would soon cover the face, so such growth may be false. The precursor's carbon has no sink in the model's main runs, so any that stays shuts the face, and limits the growth by assumption. A lack of deposition by the precursor alone, or a window's upper end, is therefore no sign that it's stable. In the other limit, if its carbon can also become graphite with no barrier, which may be too easy, the precursor alone first goes on depositing at 425 °C in rev-vdW-DF2. Only bare C atoms and chains become graphite, so any other fragments can jam the face, and delay that by over 100 K. TiCl3 leaves as fast as its vapour pressure in the model allows at 200 °C in r²SCAN+rVV10. That rate is an upper bound, and the pressure can be several powers of ten off, so any etching, onset or end of growth there is unsure. Near or below the simulated amounts of C*, DFT's layers rebuild the face or react, so their saturation is unsure, and a real face may go on reacting.", "rev-vdW-DF2": 0.0, "r²SCAN+rVV10": 0.0, "optB88-vdW": 0.0, "RPBE": 0.0}, {"member": "Ti(CH3CH(CH3)O)4", "note": "The precursor's carbon has no sink in the model's main runs, so any that stays shuts the face, and limits the growth by assumption. A lack of deposition by the precursor alone, or a window's upper end, is therefore no sign that it's stable. In the other limit, if its carbon can also become graphite with no barrier, which may be too easy, the precursor alone still stops up to 650 °C in rev-vdW-DF2. Other residues, or fragments that don't reach bare C, can still shut the face, so that is no sign of stability either. Near or below the simulated amounts of C*, DFT's layers rebuild the face or react, so their saturation is unsure, and a real face may go on reacting.", "rev-vdW-DF2": 0.0, "r²SCAN+rVV10": 0.0, "optB88-vdW": 0.0, "RPBE": 0.0}, {"member": "Ti(N(CH3)2)2Cl2", "note": "Any metal from the precursor by itself grows at this compound face's rates, though it would soon cover the face, so such growth may be false. The precursor's carbon has no sink in the model's main runs, so any that stays shuts the face, and limits the growth by assumption. A lack of deposition by the precursor alone, or a window's upper end, is therefore no sign that it's stable. In the other limit, if its carbon can also become graphite with no barrier, which may be too easy, the precursor alone first goes on depositing at 300 °C in rev-vdW-DF2. Only bare C atoms and chains become graphite, so any other fragments can jam the face, and delay that by over 100 K. Near or below the simulated amounts of C*, DFT's layers rebuild the face or react, so their saturation is unsure, and a real face may go on reacting.", "rev-vdW-DF2": 0.0, "r²SCAN+rVV10": 0.0, "optB88-vdW": 0.0, "RPBE": 0.0}, {"member": "Ti(N(CH3)2)4", "note": "The precursor's carbon has no sink in the model's main runs, so any that stays shuts the face, and limits the growth by assumption. A lack of deposition by the precursor alone, or a window's upper end, is therefore no sign that it's stable. In the other limit, if its carbon can also become graphite with no barrier, which may be too easy, the precursor alone still stops up to 650 °C in rev-vdW-DF2. Other residues, or fragments that don't reach bare C, can still shut the face, so that is no sign of stability either. Near or below the simulated amounts of C*, DFT's layers rebuild the face or react, so their saturation is unsure, and a real face may go on reacting.", "rev-vdW-DF2": 0.0, "r²SCAN+rVV10": 0.0, "optB88-vdW": 0.0, "RPBE": 0.0}, {"member": "TiCl4", "note": "TiCl3 leaves as fast as its vapour pressure in the model allows at 225 °C in optB88-vdW. That rate is an upper bound, and the pressure can be several powers of ten off, so any etching, onset or end of growth there is unsure. Up to 400 °C the film is etched as TiCl3 in only some functionals (275 °C in RPBE), so that may be their error. Near or below the simulated amounts of C*, DFT's layers rebuild the face or react, so their saturation is unsure, and a real face may go on reacting.", "rev-vdW-DF2": 0.0, "r²SCAN+rVV10": 0.0, "optB88-vdW": 0.0, "RPBE": 0.0}, {"member": "TiCpCl3", "note": "The precursor's carbon has no sink in the model's main runs, so any that stays shuts the face, and limits the growth by assumption. A lack of deposition by the precursor alone, or a window's upper end, is therefore no sign that it's stable. In the other limit, if its carbon can also become graphite with no barrier, which may be too easy, the precursor alone still stops up to 650 °C in rev-vdW-DF2. Other residues, or fragments that don't reach bare C, can still shut the face, so that is no sign of stability either.", "rev-vdW-DF2": 0.0, "r²SCAN+rVV10": 0.0, "optB88-vdW": 0.0, "RPBE": 0.0}, {"member": "TiF4", "note": "TiF3 leaves as fast as its vapour pressure in the model allows at 375 to 475 °C in r²SCAN+rVV10; 325 to 375 °C in optB88-vdW. That rate is an upper bound, and the pressure can be several powers of ten off, so any etching, onset or end of growth there is unsure. Near or below the simulated amounts of C*, DFT's layers rebuild the face or react, so their saturation is unsure, and a real face may go on reacting.", "rev-vdW-DF2": 0.0, "r²SCAN+rVV10": 0.0, "optB88-vdW": 0.0, "RPBE": 0.0}, {"member": "TiI4", "note": "Near or below the simulated amounts of C*, DFT's layers rebuild the face or react, so their saturation is unsure, and a real face may go on reacting.", "rev-vdW-DF2": 0.0, "r²SCAN+rVV10": 0.0, "optB88-vdW": 0.0, "RPBE": 0.0}], "agreement": {"margin": 25.0, "all methods but RPBE": {"on_each_member's_sign": {"agree": 0, "disagree": 0, "too_close_to_tell": 10}, "on_each_pair's_order": {"agree": 0, "disagree": 0, "too_close_to_tell": 45}}, "all methods": {"on_each_member's_sign": {"agree": 0, "disagree": 0, "too_close_to_tell": 10}, "on_each_pair's_order": {"agree": 0, "disagree": 0, "too_close_to_tell": 45}}, "r²SCAN+rVV10 against rev-vdW-DF2": {"on_each_member's_sign": {"agree": 0, "disagree": 0, "too_close_to_tell": 10}, "on_each_pair's_order": {"agree": 0, "disagree": 0, "too_close_to_tell": 45}, "mean_difference": 0.0, "mean_absolute_difference_as_percent_of_the_mean_size": null, "mean_absolute_difference_in_changes_between_members_as_percent_of_their_mean_size": null}, "optB88-vdW against rev-vdW-DF2": {"on_each_member's_sign": {"agree": 0, "disagree": 0, "too_close_to_tell": 10}, "on_each_pair's_order": {"agree": 0, "disagree": 0, "too_close_to_tell": 45}, "mean_difference": 0.0, "mean_absolute_difference_as_percent_of_the_mean_size": null, "mean_absolute_difference_in_changes_between_members_as_percent_of_their_mean_size": null}, "RPBE against rev-vdW-DF2": {"on_each_member's_sign": {"agree": 0, "disagree": 0, "too_close_to_tell": 10}, "on_each_pair's_order": {"agree": 0, "disagree": 0, "too_close_to_tell": 45}, "mean_difference": 0.0, "mean_absolute_difference_as_percent_of_the_mean_size": null, "mean_absolute_difference_in_changes_between_members_as_percent_of_their_mean_size": null}}}]}